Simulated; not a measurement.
{"formula": "MnRh6SiAs3", "space_group": "P-6m2", "property": "Bader charges", "method": {"name": "r²SCAN, with Bader's analysis of the density", "program": "our DFT code", "known_error": "In our tests on over 100 crystals, our DFT code's and VASP's mean charges of an element differed by 0.01 e in the median, and by about 0.3 e at most, in perchlorates, where our DFT code's match a calculation with all the electrons."}, "notes": ["Sites are numbered by element in the order of the structure's list, and are given only where an element's atoms differ by 0.05 e or more.", "A Bader charge is not an oxidation state: in a salt it's usually smaller, and in an alloy it also counts how the atoms share the space.", "Our own script averages the atoms' charges, and gives any maximum of the density on a bond between two like atoms of a non-metal or metalloid to those atoms.", "Electrons between the atoms, as in an electride, count as an atom's unless the density has a maximum there.", "The remaining notes are on the crystal's structure and ground state.", "r²SCAN can give a metal moments that are too large, or that the real one lacks, and can choose the wrong order."], "values": {"mean_charges_e": {"Mn": 1.05, "Rh": -0.29, "Si": 0.82, "As": -0.04}, "charges_of_unlike_sites_e": {"Rh1": -0.17, "Rh2": -0.42}, "mean_basin_volumes_Å3": {"Mn": 12.9, "Rh": 15.6, "Si": 9.6, "As": 15.2}}, "structure": {"cell": {"a": 7.206, "c": 3.602}, "sites": [["Mn", "1a", 0, 0, 0], ["Rh", "3j", 0.5334, 0.4666, 0], ["Rh", "3k", 0.1974, 0.8026, 0.5], ["Si", "1c", "1/3", "2/3", 0], ["As", "3k", 0.814, 0.186, 0.5]], "relaxed_in": "r²SCAN", "starting_structure": "a guess, made by putting other elements into another crystal's structure, and relaxing or resizing it with learned potentials"}, "ground_state": {"method": "r²SCAN", "program": "our DFT code", "energy_above_hull_meV_per_atom": 5, "magnetic_order": "ferromagnetic"}, "run_times": {"this_property": ["Our DFT code, r²SCAN single point with Bader charges (11 atoms, 768 k-points, spin-polarised): 62 s on 16 vCPUs (AMD EPYC)."]}}